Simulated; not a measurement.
{"subject": "Diffusion of Cl in place of Rh, with one Rh vacancy, along the Σ3 (111)[1-10] symmetric tilt boundary of RhAl (CsCl type)", "series": ["Vacancies, alone or with a guest, diffusing along the Σ3 (111)[1-10] symmetric tilt boundary of RhAl (CsCl type), in which the moving element changes", "Diffusion of Cl in place of Rh, with one Rh vacancy, along grain boundaries of RhAl (CsCl type), in which the boundary changes"], "method": "Plane-wave PAW r²SCAN, at a cutoff of 450 eV, with no spin–orbit coupling, zero-point energy, tunnelling or entropy. The periodic cell has 112 sites and one defect, 8.4 Å from its images. Its size is fixed, as are the atoms at its second boundary, 12.4 Å away. The perfect crystal's cell has 128 sites, and meshes that are about as dense. The perfect crystal's lowest form was also relaxed in r²SCAN in a cell of 432 sites. That changes its lowest energy by -0.25 eV in r²SCAN, and the segregation energies count from there. PBEsol and RPBE take r²SCAN's change. The perfect crystal's barriers are still the smaller cell's. A learned potential proposed the defect's forms and the hops between them, some of several atoms at once, within about 4.5 Å of the boundary. An optimiser of ours then relaxed on r²SCAN's forces the forms that might be lowest, and the forms and saddles of the lowest routes, aiming at 0.03 eV/Å, on 6 k-points and with a Gaussian smearing of 0.25 eV. Those runs had no spin. Hops in which atoms pass from site to site in a ring round the cell, or that take an antisite about half its width from the rest of the defect, were left out. Each relaxed hop was traced from end to end, in steps that move no atom by more than about 1 Å, so a short one may have no points but its ends and its top. No frequencies were calculated. Each energy is a single point on 39 k-points, with a search for lower electronic states, extrapolated from a smearing of 0.15 eV. There the program solves a few k-points and interpolates to the rest, and the search's trials take a coarser mesh. The other methods are such single points on r²SCAN's deciding structures, on 39 k-points, scaled to their own volume of RhAl: PBEsol (390 eV, lengths × 0.9977) and RPBE (390 eV, lengths × 1.0142). Lengths, charges and moments are r²SCAN's. A route is a chain of hops that carries Cl on without end, at least partly along the named direction, and its migration barrier is its highest point over that defect's lowest form. A guest and its vacancy or extra atom travel together, within about half the cell's width, so routes on which they part are left out. Of the host's atoms only Rh was sent from site to site, so forms and routes with antisites weren't sought, though any that turned up count. They could raise or lower the barrier. Each migration barrier counts from the lowest state in its own cell, so where the boundary binds the mover it can have a higher one than the crystal and still carry more.", "known_errors": "In random cases without a gap, a second search, twice as hard and on another potential, changed the easiest direction's value by 0.03 eV on average (2% of the mean value), and by over 0.1 eV in 4 of 32, and the other direction's by 0.02 eV on average (1% of the mean value), and by over 0.1 eV in 3 of 32. In tests, mostly of metals' grain boundaries, a new search in a cell of about twice the area changed the easiest direction's value by 0.15 eV on average (8% of the mean value), and by over 0.1 eV in 7 of 12, and the other direction's by 0.13 eV on average (6% of the mean value), and by over 0.1 eV in 3 of 11. One ordered boundary or interface at 0 K isn't a real one, which is more disordered and has many routes. ", "lab_check": "Too few measurements could be compared to pass or fail our migration barriers in conducting compounds. The mean error of r²SCAN was 1.56 eV for 3 loosely measured activation energies of guests in films of TiN (205% of their size, with all of ours too high). Such measurements disagree widely, and a film may have open gaps between its grains.", "clean_boundary": {"method": "r²SCAN", "crystal": "CsCl type", "sigma": 3, "disorientation_deg": 60.0, "energy_J_m2": 1.667, "excess_volume_A": 0.4, "work_of_separation_J_m2": 3.26, "roomiest_hole_radius_A": 2.08, "roomiest_hole_radius_in_the_bulk_A": 1.67, "repeat_in_coincidence_cells": 1, "found_by": "A search of 989 trials on interatomic potentials, ranked by the learned PET-MAD, varied the grains' slide, the boundary's number of atoms and its repeat, at the crystal's composition. r²SCAN relaxed the lowest candidates, and this is the lowest of those that ended soundly, or the simplest that ties with it."}, "doubts": ["Some of these results are doubtful; see the notes after them."], "in_the_perfect_crystal": [{"defect": "Cl in place of Rh, with one Rh vacancy", "searched": {"PET-MAD": {"starts": 22, "forms": 7, "paths": 35}, "r²SCAN": {"forms": 2, "paths": 3}}, "forms": [{"form": "A", "Cl": {"neighbours_A": {"Al": [2.31, 2.31, 2.31, 2.31]}, "next_atom_beyond_those_A": 3.15, "Voronoi_volume_A3": 15.7, "from_the_nearest_Rh_site_A": 0.94, "Bader_charge_e": -1.22}, "emptiest_Rh_site_before_it_was_emptied": {"neighbours_A": {"Al": [2.58, 2.58, 2.58, 2.58, 2.58, 2.58, 2.58, 2.58], "Rh": [2.98, 2.98, 2.98, 2.98, 2.98, 2.98]}, "next_atom_beyond_those_A": 4.21, "Voronoi_volume_A3": 13.2}, "nearest_atom_to_that_site_now_A": 2.04, "Cl_to_that_A": 2.04, "over_the_lowest_form_eV": {"r²SCAN": 0.0}}, {"form": "B", "Cl": {"neighbours_A": {"Al": [2.33, 2.4, 2.41, 2.61], "Rh": [2.47]}, "next_atom_beyond_those_A": 2.87, "Voronoi_volume_A3": 13.9, "from_the_nearest_Rh_site_A": 0.6, "Bader_charge_e": -1.1}, "emptiest_Rh_site_before_it_was_emptied": {"neighbours_A": {"Al": [2.58, 2.58, 2.58, 2.58, 2.58, 2.58, 2.58, 2.58], "Rh": [2.98, 2.98, 2.98, 2.98, 2.98, 2.98]}, "next_atom_beyond_those_A": 4.21, "Voronoi_volume_A3": 13.2}, "nearest_atom_to_that_site_now_A": 2.28, "Cl_to_that_A": 4.37, "over_the_lowest_form_eV": {"r²SCAN": 1.25}}], "main_hops": [{"hop": 1, "between_forms": ["A", "B"], "atoms_that_move_A": [["Rh", 3.03], ["Cl", 1.18]], "Cl_at_the_top": {"neighbours_A": {"Al": [2.26, 2.27, 2.43, 2.44], "Rh": [2.42]}, "next_atom_beyond_those_A": 3.17, "Voronoi_volume_A3": 14.8, "Bader_charge_e": -1.1}, "top_over_its_two_ends_eV": {"r²SCAN": [3.82, 2.56]}, "top_over_the_lowest_form_eV": {"r²SCAN": 3.82}}], "lowest_route_in_any_direction": {"hops_in_a_repeat": 4, "repeat_A": 2.98, "highest_hop": 1, "migration_barrier_eV": {"r²SCAN": 3.82, "PBEsol": 3.71, "RPBE": 3.39}}}], "at_the_boundary": [{"defect": "Cl in place of Rh, with one Rh vacancy", "searched": {"PET-MAD": {"starts": 47, "forms": 34, "paths": 99}, "r²SCAN": {"forms": 6, "paths": 3, "further_tops_looked_at": 1}}, "forms": [{"form": "A", "Cl": {"height_A": 0.0, "neighbours_A": {"Rh": [2.59, 2.59, 2.6], "Al": [2.8, 2.8, 2.8, 2.8, 2.8, 2.8]}, "next_atom_beyond_those_A": 3.62, "Voronoi_volume_A3": 17.7, "from_the_nearest_Rh_site_A": 1.93}, "emptiest_Rh_site_before_it_was_emptied": {"height_A": 1.93, "neighbours_A": {"Al": [2.53, 2.53, 2.53, 2.55, 2.55, 2.55, 2.55], "Rh": [2.99, 2.99, 2.99, 3.11, 3.11, 3.11]}, "next_atom_beyond_those_A": 3.87, "Voronoi_volume_A3": 14.4}, "nearest_atom_to_that_site_now_A": 1.93, "Cl_to_that_A": 1.93, "over_the_lowest_form_eV": {"r²SCAN": 0.0}}, {"form": "B", "Cl": {"height_A": 0.65, "neighbours_A": {"Al": [2.37, 2.37, 2.52]}, "next_atom_beyond_those_A": 2.92, "Voronoi_volume_A3": 20.1, "from_the_nearest_Rh_site_A": 1.45}, "emptiest_Rh_site_before_it_was_emptied": {"height_A": 1.93, "neighbours_A": {"Al": [2.53, 2.53, 2.53, 2.55, 2.55, 2.55, 2.55], "Rh": [2.99, 2.99, 2.99, 3.11, 3.11, 3.11]}, "next_atom_beyond_those_A": 3.87, "Voronoi_volume_A3": 14.4}, "nearest_atom_to_that_site_now_A": 1.72, "Cl_to_that_A": 1.72, "over_the_lowest_form_eV": {"r²SCAN": 0.17}}, {"form": "C", "Cl": {"height_A": 1.11, "neighbours_A": {"Al": [2.36, 2.59, 2.67], "Rh": [2.44]}, "next_atom_beyond_those_A": 3.09, "Voronoi_volume_A3": 17.0, "from_the_nearest_Rh_site_A": 1.03}, "emptiest_Rh_site_before_it_was_emptied": {"height_A": 1.93, "neighbours_A": {"Al": [2.53, 2.53, 2.53, 2.55, 2.55, 2.55, 2.55], "Rh": [2.99, 2.99, 2.99, 3.11, 3.11, 3.11]}, "next_atom_beyond_those_A": 3.87, "Voronoi_volume_A3": 14.4}, "nearest_atom_to_that_site_now_A": 1.93, "Cl_to_that_A": 4.27, "over_the_lowest_form_eV": {"r²SCAN": 0.47}}, {"form": "D", "Cl": {"height_A": 1.44, "neighbours_A": {"Al": [2.24, 2.69], "Rh": [2.52, 2.54]}, "next_atom_beyond_those_A": 3.06, "Voronoi_volume_A3": 20.6, "from_the_nearest_Rh_site_A": 1.8}, "emptiest_Rh_site_before_it_was_emptied": {"height_A": 1.93, "neighbours_A": {"Al": [2.53, 2.53, 2.53, 2.55, 2.55, 2.55, 2.55], "Rh": [2.99, 2.99, 2.99, 3.11, 3.11, 3.11]}, "next_atom_beyond_those_A": 3.87, "Voronoi_volume_A3": 14.4}, "nearest_atom_to_that_site_now_A": 2.44, "Cl_to_that_A": 2.58, "host_atoms_well_off_their_sites": 1, "over_the_lowest_form_eV": {"r²SCAN": 0.73}}, {"form": "E", "Cl": {"height_A": 1.28, "neighbours_A": {"Al": [2.52, 2.63, 2.64, 2.93, 2.94], "Rh": [2.67, 2.71, 2.72]}, "next_atom_beyond_those_A": 3.33, "Voronoi_volume_A3": 17.4, "from_the_nearest_Rh_site_A": 1.39}, "antisites": ["Al on Rh, 5.2 Å from the empty site"], "atoms_between_sites": ["Cl"], "element_of_the_empty_site": "Rh", "emptiest_Rh_site_before_it_was_emptied": {"height_A": 0.0, "neighbours_A": {"Al": [2.71, 2.71, 2.72, 2.72, 2.72, 2.72, 2.72, 2.72], "Rh": [3.11, 3.11, 3.11, 3.11, 3.11, 3.11]}, "next_atom_beyond_those_A": 4.21, "Voronoi_volume_A3": 16.2}, "nearest_atom_to_that_site_now_A": 0.09, "Cl_to_that_A": 3.86, "host_atoms_well_off_their_sites": 1, "over_the_lowest_form_eV": {"r²SCAN": 1.22}}], "main_hops": [{"hop": 1, "between_forms": ["B", "C"], "atoms_that_move_A": [["Rh", 3.21], ["Cl", 1.65]], "Cl_at_the_top": {"height_A": 0.53, "neighbours_A": {"Al": [2.27, 2.62], "Rh": [2.53, 2.66]}, "next_atom_beyond_those_A": 2.94, "Voronoi_volume_A3": 18.2}, "top_over_its_two_ends_eV": {"r²SCAN": [1.5, 1.21]}, "top_over_the_lowest_form_eV": {"r²SCAN": 1.67}}, {"hop": 2, "between_forms": ["D", "E"], "atoms_that_move_A": [["Rh", 3.16], ["Al", 2.29]], "Rh_at_the_top": {"height_A": 0.35, "neighbours_A": {"Al": [2.43, 2.44, 2.47, 2.61, 2.86], "Rh": [2.76]}, "next_atom_beyond_those_A": 3.18, "Voronoi_volume_A3": 18.2}, "top_over_its_two_ends_eV": {"r²SCAN": [1.18, 0.69]}, "top_over_the_lowest_form_eV": {"r²SCAN": 1.91}}], "lowest_route_along_[1-10]": {"hops_in_a_repeat": 6, "repeat_A": {"[1-10]": 2.11, "[11-2]": 3.65}, "highest_hop": 2, "migration_barrier_eV": {"r²SCAN": 1.91, "PBEsol": 1.99, "RPBE": 1.65}}, "lowest_route_along_[11-2]": {"hops_in_a_repeat": 6, "repeat_A": {"[1-10]": 2.11, "[11-2]": 3.65}, "highest_hop": 2, "migration_barrier_eV": {"r²SCAN": 1.91, "PBEsol": 1.99, "RPBE": 1.65}}}], "result": {"in the perfect crystal": {"migration_barrier_eV": {"r²SCAN": 3.82, "PBEsol": 3.71, "RPBE": 3.39}}, "along [1-10]": {"migration_barrier_eV": {"r²SCAN": 1.91, "PBEsol": 1.99, "RPBE": 1.65}}, "along [11-2]": {"migration_barrier_eV": {"r²SCAN": 1.91, "PBEsol": 1.99, "RPBE": 1.65}}, "segregation_energy_eV_negative_if_bound": {"r²SCAN": -1.49, "PBEsol": -1.57, "RPBE": -1.31}, "easiest_top_over_the_lowest_state_in_the_perfect_crystal_eV": {"r²SCAN": 0.42, "PBEsol": 0.42, "RPBE": 0.34}, "easiest_direction_less_the_perfect_crystal_eV": {"r²SCAN": -1.91, "PBEsol": -1.71, "RPBE": -1.74}, "agreement": "The methods agree on the sign. In r²SCAN, PBEsol and RPBE the migration barrier is lower along the boundary. They span 0.20 eV, or 10% of the largest.", "with_the_segregation_energy_counted": {"about": "That difference plus the segregation energy is the change in the activation energy of the flux that this defect carries, while it's dilute and in equilibrium with the perfect crystal. A strongly bound one soon fills its sites, and then gains less. Another defect may carry more.", "easiest_direction_less_the_perfect_crystal_eV": {"r²SCAN": -3.4, "PBEsol": -3.29, "RPBE": -3.05}, "agreement": "The methods agree on the sign. In r²SCAN, PBEsol and RPBE that flux has a lower activation energy along the boundary. They span 0.35 eV, or 10% of the largest."}, "log10_rates": {"about": "The common logarithm of (kT/h) exp(−E/kT), per second, with that migration barrier as E. The prefactor is assumed, and entropies and correlation are left out, so it may be off by a few powers of ten. It's for a defect that is already there.", "at_100_C": {"easiest direction": {"r²SCAN": -12.9, "PBEsol": -14.0, "RPBE": -9.4, "spread": 4.6}, "perfect crystal": {"r²SCAN": -38.7, "PBEsol": -37.2, "RPBE": -32.9, "spread": 5.8}}, "at_400_C": {"easiest direction": {"r²SCAN": -1.2, "PBEsol": -1.8, "RPBE": 0.8, "spread": 2.6}, "perfect crystal": {"r²SCAN": -15.5, "PBEsol": -14.6, "RPBE": -12.2, "spread": 3.3}}}}, "structures": {"of": "Cl in place of Rh, with one Rh vacancy, at the boundary, relaxed in r²SCAN", "cell_A": [[8.4246, 0.0, 0.0], [4.2123, 7.2959, 0.0], [0.0, 0.0, 24.8671]], "boundary_at_z_A": 12.43, "symbols": "Al Al Al Al Al Al Al Al Rh Rh Rh Rh Rh Rh Rh Rh Rh Rh Rh Rh Al Al Al Al Al Al Al Al Al Al Al Al Al Al Al Al Al Al Al Al Al Al Al Al Al Al Al Al Al Al Al Al Al Al Al Al Al Al Al Al Al Al Al Al Al Al Al Al Rh Rh Rh Rh Rh Rh Rh Rh Rh Rh Rh Rh Rh Rh Rh Rh Rh Rh Rh Rh Rh Rh Rh Rh Rh Rh Rh Rh Rh Rh Rh Rh Rh Rh Rh Rh Rh Rh Rh Rh Rh Rh Cl", "lowest_form_A": [[0.0, 0.0, 1.22], [0.0, 0.0, 23.64], [2.11, 3.65, 1.22], [2.11, 3.65, 23.64], [4.21, 0.0, 1.22], [4.21, 0.0, 23.64], [6.32, 3.65, 1.22], [6.32, 3.65, 23.64], [2.11, 1.22, 0.0], [4.21, 2.43, 1.93], [4.21, 2.43, 22.93], [4.21, 4.86, 0.0], [6.32, 6.08, 1.93], [6.32, 6.08, 22.93], [6.32, 1.22, 0.0], [8.43, 2.43, 1.93], [8.43, 2.43, 22.93], [8.43, 4.86, 0.0], [10.53, 6.08, 1.93], [10.53, 6.08, 22.93], [2.11, 1.22, 2.72], [4.21, 2.43, 4.48], [0.0, -0.0, 6.22], [2.11, 1.21, 8.04], [4.17, 2.4, 9.71], [-0.07, -0.04, 11.19], [-0.07, -0.04, 13.67], [4.17, 2.4, 15.16], [2.11, 1.21, 16.82], [0.0, -0.0, 18.65], [4.21, 2.43, 20.39], [2.11, 1.22, 22.15], [4.21, 4.86, 2.71], [6.32, 6.08, 4.48], [2.11, 3.64, 6.22], [4.21, 4.86, 7.94], [6.32, 6.12, 9.71], [2.1, 3.72, 11.19], [2.11, 3.72, 13.67], [6.32, 6.12, 15.16], [4.21, 4.86, 16.93], [2.11, 3.64, 18.65], [6.32, 6.08, 20.39], [4.21, 4.86, 22.16], [6.32, 1.22, 2.71], [8.43, 2.43, 4.48], [4.21, -0.0, 6.22], [6.32, 1.21, 7.94], [8.46, 2.4, 9.71], [4.28, -0.04, 11.19], [4.28, -0.05, 13.67], [8.46, 2.4, 15.16], [6.32, 1.21, 16.93], [4.21, -0.0, 18.65], [8.43, 2.43, 20.39], [6.32, 1.22, 22.16], [8.42, 4.86, 2.71], [10.53, 6.08, 4.47], [6.32, 3.65, 6.22], [8.43, 4.86, 7.94], [10.53, 6.08, 9.66], [6.32, 3.64, 11.2], [6.32, 3.64, 13.66], [10.53, 6.08, 15.2], [8.43, 4.86, 16.93], [6.32, 3.65, 18.65], [10.53, 6.08, 20.4], [8.42, 4.86, 22.16], [0.0, -0.0, 3.68], [2.11, 1.22, 5.37], [4.2, 2.42, 7.08], [-0.0, -0.0, 8.76], [4.35, 2.51, 12.43], [-0.0, -0.0, 16.11], [4.2, 2.42, 17.79], [2.11, 1.22, 19.5], [0.0, 0.0, 21.19], [2.11, 3.65, 3.68], [4.22, 4.86, 5.35], [6.32, 6.09, 7.08], [2.11, 3.65, 8.76], [4.22, 4.86, 10.47], [6.32, 5.92, 12.43], [4.22, 4.86, 14.4], [2.11, 3.65, 16.11], [6.32, 6.09, 17.79], [4.22, 4.86, 19.52], [2.11, 3.65, 21.19], [4.21, 0.0, 3.68], [6.32, 1.22, 5.35], [8.43, 2.42, 7.08], [4.22, -0.0, 8.76], [6.32, 1.22, 10.47], [8.28, 2.51, 12.43], [6.32, 1.22, 14.4], [4.22, -0.01, 16.11], [8.43, 2.42, 17.79], [6.32, 1.22, 19.52], [4.21, -0.0, 21.19], [6.32, 3.65, 3.67], [8.42, 4.86, 5.35], [10.53, 6.08, 7.03], [6.32, 3.64, 8.74], [8.42, 4.86, 10.47], [10.53, 6.07, 12.43], [8.42, 4.86, 14.4], [6.32, 3.64, 16.12], [10.53, 6.08, 17.83], [8.42, 4.86, 19.52], [6.32, 3.65, 21.19], [2.11, 1.21, 12.43]], "top_of_the_easiest_route_A": [[0.0, 0.0, 1.22], [0.0, 0.0, 23.64], [2.11, 3.65, 1.22], [2.11, 3.65, 23.64], [4.21, 0.0, 1.22], [4.21, 0.0, 23.64], [6.32, 3.65, 1.22], [6.32, 3.65, 23.64], [2.11, 1.22, 0.0], [4.21, 2.43, 1.93], [4.21, 2.43, 22.93], [4.21, 4.86, 0.0], [6.32, 6.08, 1.93], [6.32, 6.08, 22.93], [6.32, 1.22, 0.0], [8.43, 2.43, 1.93], [8.43, 2.43, 22.93], [8.43, 4.86, 0.0], [10.53, 6.08, 1.93], [10.53, 6.08, 22.93], [2.1, 1.22, 2.71], [4.19, 2.43, 4.47], [-0.03, -0.0, 6.21], [2.04, 1.22, 7.98], [4.06, 2.43, 9.68], [-1.21, 1.58, 12.28], [0.2, -0.1, 13.58], [4.26, 2.44, 15.21], [2.15, 1.21, 16.95], [0.03, -0.0, 18.66], [4.23, 2.43, 20.4], [2.11, 1.22, 22.17], [4.21, 4.86, 2.7], [6.3, 6.08, 4.46], [2.08, 3.64, 6.21], [4.17, 4.86, 7.96], [6.45, 6.01, 9.5], [2.5, 4.0, 11.18], [2.18, 3.7, 13.64], [6.39, 6.08, 15.25], [4.25, 4.86, 16.94], [2.14, 3.65, 18.67], [6.34, 6.08, 20.41], [4.22, 4.86, 22.17], [6.31, 1.22, 2.69], [8.41, 2.43, 4.47], [4.17, -0.0, 6.18], [6.29, 1.21, 7.83], [8.41, 2.39, 9.76], [4.1, 0.04, 11.2], [4.29, -0.01, 13.7], [8.51, 2.41, 15.07], [6.37, 1.21, 17.0], [4.24, -0.0, 18.69], [8.45, 2.43, 20.4], [6.33, 1.22, 22.17], [8.42, 4.86, 2.7], [10.51, 6.08, 4.46], [6.29, 3.64, 6.19], [8.41, 4.83, 7.93], [10.44, 6.14, 9.63], [6.04, 3.81, 11.12], [6.33, 3.72, 13.69], [10.58, 6.09, 15.18], [8.47, 4.86, 16.95], [6.35, 3.65, 18.68], [10.55, 6.08, 20.4], [8.43, 4.86, 22.17], [-0.02, 0.0, 3.67], [2.09, 1.21, 5.34], [4.17, 2.44, 7.07], [-0.09, 0.04, 8.69], [4.35, 2.47, 12.46], [2.23, 1.18, 14.43], [0.04, 0.01, 16.11], [4.25, 2.44, 17.84], [2.13, 1.22, 19.53], [0.01, 0.0, 21.2], [2.09, 3.65, 3.67], [4.19, 4.86, 5.34], [6.27, 6.07, 7.02], [2.07, 3.67, 8.77], [6.56, 6.0, 12.68], [4.25, 4.87, 14.42], [2.15, 3.64, 16.13], [6.35, 6.07, 17.83], [4.24, 4.87, 19.53], [2.12, 3.65, 21.2], [4.2, -0.0, 3.66], [6.29, 1.22, 5.31], [8.41, 2.44, 7.03], [4.12, -0.02, 8.69], [6.11, 1.25, 10.28], [9.57, 2.14, 12.08], [6.34, 1.24, 14.5], [4.27, 0.0, 16.2], [8.47, 2.43, 17.82], [6.34, 1.22, 19.54], [4.23, -0.0, 21.2], [6.3, 3.65, 3.66], [8.4, 4.86, 5.33], [10.48, 6.07, 7.01], [6.3, 3.64, 8.71], [8.44, 4.82, 10.55], [10.44, 6.29, 12.48], [8.49, 4.84, 14.45], [6.37, 3.64, 16.15], [10.58, 6.07, 17.83], [8.45, 4.86, 19.53], [6.33, 3.65, 21.2], [0.56, -0.92, 10.93]]}, "notes_on_the_results": {"doubts": ["For Cl in place of Rh, with one Rh vacancy, at the boundary: its route along [1-10] passes a form with an atom on another element's site, and such routes weren't sought systematically.", "For Cl in place of Rh, with one Rh vacancy, at the boundary: its route along [11-2] passes a form with an atom on another element's site, and such routes weren't sought systematically."]}, "run_times": ["search for forms and paths on the learned potential PET-MAD (111 atoms): 828 s on 16 vCPUs (Intel Xeon).", "r²SCAN relaxations of forms, paths and saddles in the DFT code, 13 runs (111 to 127 atoms): 85 to 3,531 s each on 8 vCPUs (AMD EPYC, Intel Xeon).", "search for forms and paths on the learned potential PET-MAD, 8 runs (111 to 127 atoms): 3 to 576 s each on 8 vCPUs (AMD EPYC, Intel Xeon).", "r²SCAN single point, with a search for lower electronic states, in the DFT code, 8 runs (111 to 112 atoms): 509 to 1,410 s each on 8 vCPUs (AMD EPYC, Intel Xeon).", "PBEsol stresses of the perfect crystal, for its lattice, in the DFT code (2 atoms): 10 s on 16 vCPUs (AMD EPYC).", "PBEsol single point, with a search for lower electronic states, in the DFT code, 3 runs (111 to 112 atoms): 353 to 780 s each on 8 vCPUs (Intel Xeon).", "RPBE stresses of the perfect crystal, for its lattice, in the DFT code (2 atoms): 8 s on 16 vCPUs (AMD EPYC).", "RPBE single point, with a search for lower electronic states, in the DFT code, 3 runs (111 to 112 atoms): 295 to 476 s each on 8 vCPUs (AMD EPYC, AMD EPYC 9755, Intel Xeon).", "r²SCAN single point, with a search for lower electronic states, in the DFT code, 6 runs (127 to 432 atoms): 30 to 132 s each on one H100.", "PBEsol single point, with a search for lower electronic states, in the DFT code, 3 runs (127 to 128 atoms): 21 to 23 s each on one H100.", "RPBE single point, with a search for lower electronic states, in the DFT code, 3 runs (127 to 128 atoms): 19 to 22 s each on one H100.", "r²SCAN single point, with a search for lower electronic states, in the DFT code (128 atoms): 207 s on 16 vCPUs (AMD EPYC).", "r²SCAN relaxation (127 atoms): 142 s on 8 vCPUs (Intel Xeon).", "r²SCAN relaxation (431 atoms): 20 s on one H100."]}